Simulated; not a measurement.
{"formula": "Sr3PBr3", "space_group": "I4_132", "property": "effective masses", "method": {"name": "r²SCAN+rVV10 without spin–orbit coupling or phonons, as the bare bands' conductivity masses, averaged over each edge's carriers at 300 K", "program": "The DFT code and BoltzTraP2 26.3.1", "known_error": "We have no test on bands as narrow as its holes', whose masses depend strongly on the functional, and whose real carriers often hop as small polarons, while in our tests the electrons' masses of 12 semiconductors were 8% off HSE06's."}, "notes": ["The distance to the next band is the least at one k-point, among the states within 0.1 eV of the edge.", "Spin–orbit coupling splits a degenerate valence top, and in our tests on nine cubic crystals made the holes' density-of-states mass 1.8 times lighter.", "The remaining notes are on the crystal's structure and ground state.", "The gap in r²SCAN+rVV10 is typically 20 to 30% too narrow, by our tests."], "caution": "The crystal's structure or ground state is in some doubt; see the notes after the results.", "values": {"electron_mass_mₑ": 0.63, "electron_density_of_states_mass_mₑ": 1.0, "effective_density_of_conduction_states_at_300_K_per_cm3": 2.6e+19, "conduction_bottom_at": "Γ", "distance_to_the_next_conduction_band_eV": 0.0, "hole_mass_mₑ": 11, "hole_density_of_states_mass_mₑ": 10, "effective_density_of_valence_states_at_300_K_per_cm3": 8.3e+20, "valence_top_at": "H", "distance_to_the_next_valence_band_eV": 0.0}, "structure": {"cell": {"a": 12.379}, "sites": [["Sr", "24g", 0.125, 0.1173, 0.3673], ["P", "8a", 0.125, 0.125, 0.125], ["Br", "24h", 0.125, 0.376, 0.874]], "relaxed_in": "r²SCAN+rVV10", "starting_structure": "a guess, made by putting other elements into another crystal's structure, and relaxing or resizing it with learned potentials"}, "ground_state": {"method": "r²SCAN+rVV10", "program": "dft", "energy_above_hull_meV_per_atom": 0, "magnetic_order": "none"}, "notes_on_the_results": {"notes": ["Two bands meet at the conduction bottom, to within 5 meV.", "Two bands meet at the valence top, to within 5 meV.", "The remaining notes are on the crystal's structure and ground state.", "Learned potentials relaxed some other structures of this formula and put them higher, and DFT didn't calculate them, so one may still be lower."]}, "run_times": {"this_property": ["r²SCAN+rVV10 single point with band energies, 6 runs (28 atoms, 3×3×3 k-mesh): from 12 s (bands at 8 k-points) to 2.1 min (bands at 320 k-points) on 16 vCPUs (AMD EPYC), summing to 5.3 min.", "BoltzTraP2, band interpolation and Boltzmann transport (28 atoms, 12 bands, 102 irreducible k-points): 4 s on 4 vCPUs (AMD EPYC).", "Together these used 85 vCPU-minutes."]}}